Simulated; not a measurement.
{"series": "Al clusters on Ru(0001), with a quarter layer of O in hcp hollows (2×2)", "what_changes": "the number of atoms", "about": "These values are gathered from the members' own records, and the series may have further members that aren't given here. A pair of members is compared in the methods that have both. The methods disagree on it if two put it in opposite orders, each by more than any stated margin, and it's otherwise too close to tell if one is within that margin. Signs are counted likewise. A percentage is null where the mean size is within the margin. Agreement between methods doesn't show that they're right.", "quantities": [{"quantity": "binding of the last atom, against a lone adatom, in eV", "methods_and_checks": ["Slab DFT in our DFT code, on the lowest flat and heaped clusters that a search with learned potentials and DFT found. Each semilocal method relaxed those, and any hybrid's or VASP's values are single points. A positive binding is a gain. One that breaks or much stretches a bond of the slab counts as reacted, and is used only where no other was found, or where most clusters react. A cluster is heaped if an atom sits on top of others, or stands over 1.2 Å above one and clearly further from the slab, so an upright one counts. Any other is called flat, and can be tilted, puckered or even three-dimensional. Either may be a saddle. This method missed our own marks against measurements. In r²SCAN+rVV10, dimers' binding on metals had a median error of 47% (0.09 eV; always guessing the measured median gives 34%), too strong in 6 of 14, with the right sign in 10 of 11 changes over 0.1 eV. Lone atoms' binding, nearly all on metals, had a median error of 26% (0.53 eV; always guessing the measured median gives 15%), too strong in 21 of 26, with the right sign in 48 of 62 changes over 0.1 eV. Whether the flat cluster of six is the lower gave the observed wetting in 50 of 59 pairs, and wrongly said 'wets' in 9 and 'does not wet' in 0, while guessing that metals alone are wetted gets 50. No nitride, silica or passivated face was among these. The search can miss a form's lowest cluster, and the slab, its mesh or a sheet's cell can be too small. A search of twice the effort from another seed, on 25 random pairs whose surface mostly stays intact, ended over 0.1 eV lower for 8 of 129 structures and as much higher for 1 (by at most 1.2 eV, or 11% of that one's binding against free atoms). It found 6 forms that the first hadn't, and missed 3. With a denser mesh (and a metal one layer thicker) or a wider sheet, the binding per atom of 12 clusters of four against free atoms moved by at most 0.09 eV (2%). Heaped less flat moved by at most 0.11 eV (10% of its mean size), but for one case whose new search missed the lowest heap, by 2.0 eV."], "members": [{"member": "2 atoms", "note": "A reacted structure lies 2.0 eV lower in r²SCAN+rVV10. Its own record lists doubts.", "r²SCAN+rVV10": -0.01, "RPBE": -0.01, "PBEsol": 0.07}, {"member": "3 atoms", "note": "A reacted structure lies 2.4 eV lower in r²SCAN+rVV10. Its own record lists doubts.", "r²SCAN+rVV10": 0.32, "RPBE": 0.3, "PBEsol": 0.31}, {"member": "4 atoms", "note": "A reacted structure lies 3.5 eV lower in r²SCAN+rVV10. Its own record lists doubts.", "r²SCAN+rVV10": 0.29, "RPBE": 0.24, "PBEsol": 0.27}, {"member": "5 atoms", "note": "A reacted structure lies 4.3 eV lower in r²SCAN+rVV10. Its own record lists doubts.", "r²SCAN+rVV10": 0.2, "RPBE": 0.21, "PBEsol": 0.25}, {"member": "6 atoms", "note": "A reacted structure lies 5.2 eV lower in r²SCAN+rVV10. Its own record lists doubts.", "r²SCAN+rVV10": 0.26, "PBEsol": 0.26}], "agreement": {"margin": 0.05, "all methods": {"on_each_member's_sign": {"agree": 4, "disagree": 0, "too_close_to_tell": 1}, "on_each_pair's_order": {"agree": 5, "disagree": 0, "too_close_to_tell": 5}}, "PBEsol against r²SCAN+rVV10": {"on_each_member's_sign": {"agree": 4, "disagree": 0, "too_close_to_tell": 1}, "on_each_pair's_order": {"agree": 5, "disagree": 0, "too_close_to_tell": 5}, "mean_difference": 0.02, "mean_absolute_difference_as_percent_of_the_mean_size": 14.8, "mean_absolute_difference_in_changes_between_members_as_percent_of_their_mean_size": 34.7}, "RPBE against r²SCAN+rVV10": {"on_each_member's_sign": {"agree": 3, "disagree": 0, "too_close_to_tell": 1}, "on_each_pair's_order": {"agree": 4, "disagree": 0, "too_close_to_tell": 2}, "mean_difference": -0.015, "mean_absolute_difference_as_percent_of_the_mean_size": 9.8, "mean_absolute_difference_in_changes_between_members_as_percent_of_their_mean_size": 18.5}}}, {"quantity": "energy per atom over the bulk metal, in eV", "methods_and_checks": ["Slab DFT in our DFT code, on the lowest flat and heaped clusters that a search with learned potentials and DFT found. Each semilocal method relaxed those, and any hybrid's or VASP's values are single points. A positive binding is a gain. One that breaks or much stretches a bond of the slab counts as reacted, and is used only where no other was found, or where most clusters react. A cluster is heaped if an atom sits on top of others, or stands over 1.2 Å above one and clearly further from the slab, so an upright one counts. Any other is called flat, and can be tilted, puckered or even three-dimensional. Either may be a saddle. This method missed our own marks against measurements. In r²SCAN+rVV10, dimers' binding on metals had a median error of 47% (0.09 eV; always guessing the measured median gives 34%), too strong in 6 of 14, with the right sign in 10 of 11 changes over 0.1 eV. Lone atoms' binding, nearly all on metals, had a median error of 26% (0.53 eV; always guessing the measured median gives 15%), too strong in 21 of 26, with the right sign in 48 of 62 changes over 0.1 eV. Whether the flat cluster of six is the lower gave the observed wetting in 50 of 59 pairs, and wrongly said 'wets' in 9 and 'does not wet' in 0, while guessing that metals alone are wetted gets 50. No nitride, silica or passivated face was among these. The search can miss a form's lowest cluster, and the slab, its mesh or a sheet's cell can be too small. A search of twice the effort from another seed, on 25 random pairs whose surface mostly stays intact, ended over 0.1 eV lower for 8 of 129 structures and as much higher for 1 (by at most 1.2 eV, or 11% of that one's binding against free atoms). It found 6 forms that the first hadn't, and missed 3. With a denser mesh (and a metal one layer thicker) or a wider sheet, the binding per atom of 12 clusters of four against free atoms moved by at most 0.09 eV (2%). Heaped less flat moved by at most 0.11 eV (10% of its mean size), but for one case whose new search missed the lowest heap, by 2.0 eV."], "members": [{"member": "2 atoms", "note": "A reacted structure lies 2.0 eV lower in r²SCAN+rVV10. Its own record lists doubts.", "r²SCAN+rVV10": -0.36, "RPBE": -0.18, "PBEsol": -0.33}, {"member": "3 atoms", "note": "A reacted structure lies 2.4 eV lower in r²SCAN+rVV10. Its own record lists doubts.", "r²SCAN+rVV10": -0.47, "RPBE": -0.28, "PBEsol": -0.42}, {"member": "4 atoms", "note": "A reacted structure lies 3.5 eV lower in r²SCAN+rVV10. Its own record lists doubts.", "r²SCAN+rVV10": -0.51, "RPBE": -0.32, "PBEsol": -0.46}, {"member": "5 atoms", "note": "A reacted structure lies 4.3 eV lower in r²SCAN+rVV10. Its own record lists doubts.", "r²SCAN+rVV10": -0.52, "RPBE": -0.33, "PBEsol": -0.47}, {"member": "6 atoms", "note": "A reacted structure lies 5.2 eV lower in r²SCAN+rVV10. Its own record lists doubts.", "r²SCAN+rVV10": -0.54, "PBEsol": -0.49}], "agreement": {"margin": 0.04, "all methods": {"on_each_member's_sign": {"agree": 5, "disagree": 0}, "on_each_pair's_order": {"agree": 6, "disagree": 0, "too_close_to_tell": 4}}, "PBEsol against r²SCAN+rVV10": {"on_each_member's_sign": {"agree": 5, "disagree": 0}, "on_each_pair's_order": {"agree": 6, "disagree": 0, "too_close_to_tell": 4}, "mean_difference": 0.046, "mean_absolute_difference_as_percent_of_the_mean_size": 9.6, "mean_absolute_difference_in_changes_between_members_as_percent_of_their_mean_size": 9.8}, "RPBE against r²SCAN+rVV10": {"on_each_member's_sign": {"agree": 4, "disagree": 0}, "on_each_pair's_order": {"agree": 4, "disagree": 0, "too_close_to_tell": 2}, "mean_difference": 0.188, "mean_absolute_difference_as_percent_of_the_mean_size": 40.3, "mean_absolute_difference_in_changes_between_members_as_percent_of_their_mean_size": 5.8}}}, {"quantity": "heaped less flat, for the whole cluster (positive if flat is lower), in eV", "methods_and_checks": ["Slab DFT in our DFT code, on the lowest flat and heaped clusters that a search with learned potentials and DFT found. Each semilocal method relaxed those, and any hybrid's or VASP's values are single points. A positive binding is a gain. One that breaks or much stretches a bond of the slab counts as reacted, and is used only where no other was found, or where most clusters react. A cluster is heaped if an atom sits on top of others, or stands over 1.2 Å above one and clearly further from the slab, so an upright one counts. Any other is called flat, and can be tilted, puckered or even three-dimensional. Either may be a saddle. This method missed our own marks against measurements. In r²SCAN+rVV10, dimers' binding on metals had a median error of 47% (0.09 eV; always guessing the measured median gives 34%), too strong in 6 of 14, with the right sign in 10 of 11 changes over 0.1 eV. Lone atoms' binding, nearly all on metals, had a median error of 26% (0.53 eV; always guessing the measured median gives 15%), too strong in 21 of 26, with the right sign in 48 of 62 changes over 0.1 eV. Whether the flat cluster of six is the lower gave the observed wetting in 50 of 59 pairs, and wrongly said 'wets' in 9 and 'does not wet' in 0, while guessing that metals alone are wetted gets 50. No nitride, silica or passivated face was among these. The search can miss a form's lowest cluster, and the slab, its mesh or a sheet's cell can be too small. A search of twice the effort from another seed, on 25 random pairs whose surface mostly stays intact, ended over 0.1 eV lower for 8 of 129 structures and as much higher for 1 (by at most 1.2 eV, or 11% of that one's binding against free atoms). It found 6 forms that the first hadn't, and missed 3. With a denser mesh (and a metal one layer thicker) or a wider sheet, the binding per atom of 12 clusters of four against free atoms moved by at most 0.09 eV (2%). Heaped less flat moved by at most 0.11 eV (10% of its mean size), but for one case whose new search missed the lowest heap, by 2.0 eV."], "members": [{"member": "4 atoms", "note": "A reacted structure lies 3.5 eV lower in r²SCAN+rVV10. Its own record lists doubts.", "r²SCAN+rVV10": 0.96, "RPBE": 0.69, "PBEsol": 1.09}, {"member": "5 atoms", "note": "A reacted structure lies 4.3 eV lower in r²SCAN+rVV10. Its own record lists doubts.", "r²SCAN+rVV10": 1.08, "RPBE": 0.8, "PBEsol": 1.13}, {"member": "6 atoms", "note": "A reacted structure lies 5.2 eV lower in r²SCAN+rVV10. Its own record lists doubts.", "r²SCAN+rVV10": 1.1, "PBEsol": 1.22}], "agreement": {"margin": 0.05, "all methods": {"on_each_member's_sign": {"agree": 3, "disagree": 0}, "on_each_pair's_order": {"agree": 1, "disagree": 0, "too_close_to_tell": 2}}, "PBEsol against r²SCAN+rVV10": {"on_each_member's_sign": {"agree": 3, "disagree": 0}, "on_each_pair's_order": {"agree": 1, "disagree": 0, "too_close_to_tell": 2}, "mean_difference": 0.1, "mean_absolute_difference_as_percent_of_the_mean_size": 9.6, "mean_absolute_difference_in_changes_between_members_as_percent_of_their_mean_size": 57.1}, "RPBE against r²SCAN+rVV10": {"on_each_member's_sign": {"agree": 2, "disagree": 0}, "on_each_pair's_order": {"agree": 1, "disagree": 0}, "mean_difference": -0.275, "mean_absolute_difference_as_percent_of_the_mean_size": 27.0, "mean_absolute_difference_in_changes_between_members_as_percent_of_their_mean_size": 8.3}}}]}